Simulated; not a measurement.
{"series": "Competing phases: a (hkl) superlattice of anatase TiO₂ and GeO₂, with 3 and 1 planes of cations in turn, stress-free", "what_changes": "the layers' plane", "about": "These values are gathered from the members' own records, and the series may have further members that aren't given here. A pair of members is compared in the methods that have both. The methods disagree on it if two put it in opposite orders, each by more than any stated margin, and it's otherwise too close to tell if one is within that margin. Signs are counted likewise. A percentage is null where the mean size is within the margin. Agreement between methods doesn't show that they're right.", "quantities": [{"quantity": "its energy over the compounds into which it could split, in meV per formula unit", "methods_and_checks": ["DFT in VASP at 0 K, in small ordered cells, from structures that the learned potential PET-MAD proposed. Each functional has its own relaxations, but for HSE06, which is on the r²SCAN+rVV10 structures. For such cells it has no check against measurements."], "members": [{"member": "(001)", "r²SCAN+rVV10": 109.9, "PBEsol": 81.9, "LDA": 97.5, "HSE06": 87.4}, {"member": "(100)", "r²SCAN+rVV10": 96.8, "PBEsol": 69.8, "LDA": 84.3, "HSE06": 74.3}], "agreement": {"margin": 1.5, "all methods": {"on_each_member's_sign": {"agree": 2, "disagree": 0}, "on_each_pair's_order": {"agree": 1, "disagree": 0}}, "PBEsol against r²SCAN+rVV10": {"on_each_member's_sign": {"agree": 2, "disagree": 0}, "on_each_pair's_order": {"agree": 1, "disagree": 0}, "mean_difference": -27.5, "mean_absolute_difference_as_percent_of_the_mean_size": 26.6, "mean_absolute_difference_in_changes_between_members_as_percent_of_their_mean_size": 7.6}, "LDA against r²SCAN+rVV10": {"on_each_member's_sign": {"agree": 2, "disagree": 0}, "on_each_pair's_order": {"agree": 1, "disagree": 0}, "mean_difference": -12.5, "mean_absolute_difference_as_percent_of_the_mean_size": 12.0, "mean_absolute_difference_in_changes_between_members_as_percent_of_their_mean_size": 0.8}, "HSE06 against r²SCAN+rVV10": {"on_each_member's_sign": {"agree": 2, "disagree": 0}, "on_each_pair's_order": {"agree": 1, "disagree": 0}, "mean_difference": -22.5, "mean_absolute_difference_as_percent_of_the_mean_size": 21.8, "mean_absolute_difference_in_changes_between_members_as_percent_of_their_mean_size": 0.0}}}]}